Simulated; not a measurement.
{"material": "amorphous Si₁₈Sb₁₇Ge₁₀Se₃₉S₁₅.₉", "family": "chalcogenide glasses", "design": {"Ge": 10, "As": 0, "Sb": 17, "Si": 18, "Ga": 0, "chalcogens": {"Se": 71, "S": 29}}, "nominal_atomic_percent": {"Si": 18, "Sb": 17, "Ge": 10, "Se": 39.05, "S": 15.95}, "method": "One small cell of this glass, which a learned potential quenched from the melt. r²SCAN-D3 in the DFT code relaxed the atoms without spin, in a cell whose volume the potential had set, and HSE06 was run on the result. A gap lies between a cell's highest filled and lowest empty levels at Γ. The gap without tail states leaves about four orbitals per hundred atoms out of each band. The formation energy is from the elements' crystals, with no correction. The quench is many orders of magnitude faster than any real melt's, and the glass has no hydrogen or pores, so a deposited film may be denser or lighter. This composition may crystallise or unmix when it is really melted. In tests r²SCAN-D3 lowered the potential's resting cells by 20 to 75 meV/atom, so the potential's structures are approximate.", "check_against_measurements": "None of these values has been checked against measurements.", "atoms_in_the_cell": {"Ge": 8, "S": 13, "Sb": 14, "Se": 31, "Si": 14}, "shows_crystalline_order": false, "formation_energy_ev_per_atom": -0.298, "r2scan_gap_ev": 1.216, "r2scan_gap_without_tail_states_ev": 1.725, "hse06_gap_ev": 1.597, "hse06_gap_without_tail_states_ev": 2.151, "relaxation": {"converged": true, "steps": 16, "energy_change_ev": -1.338, "largest_force_left_ev_per_angstrom": 0.038}, "structure_from_the_learned_potential": {"cubic_cell_side_angstrom": 13.469, "positions_angstrom": {"Ge": [[3.986, 9.377, 3.443], [10.546, 3.084, 12.632], [8.36, 0.208, 3.526], [5.71, 7.388, 1.312], [7.612, 3.904, 4.618], [1.563, 0.845, 8.81], [11.471, 13.139, 12.546], [9.684, 0.599, 9.568]], "S": [[3.641, 7.818, 5.164], [0.469, 5.182, 10.92], [3.478, 3.441, 10.234], [12.506, 11.731, 11.012], [1.807, 7.618, 8.285], [1.283, 11.021, 0.354], [6.543, 7.855, 6.845], [3.944, 6.708, 11.014], [10.407, 3.529, 8.174], [7.885, 2.08, 9.987], [1.799, 9.617, 11.118], [6.977, 4.913, 8.412], [9.451, 7.214, 8.539]], "Sb": [[9.011, 8.948, 0.276], [13.017, 8.12, 9.266], [3.283, 4.335, 7.936], [9.454, 6.207, 1.357], [12.551, 10.405, 7.513], [6.898, 4.347, 12.34], [11.297, 8.781, 5.482], [9.216, 2.745, 2.67], [11.485, 6.557, 7.322], [8.205, 2.053, 0.097], [9.578, 5.494, 12.049], [10.704, 1.749, 6.418], [0.238, 7.731, 4.459], [12.197, 5.91, 2.388]], "Se": [[6.148, 5.043, 1.278], [11.617, 1.72, 10.956], [11.737, 10.03, 1.936], [4.692, 11.962, 1.511], [7.641, 2.116, 6.353], [10.047, 12.274, 4.809], [9.036, 12.491, 1.457], [9.121, 12.455, 11.509], [11.903, 3.489, 4.846], [2.075, 11.979, 8.215], [1.988, 3.386, 4.461], [9.054, 5.72, 5.313], [10.139, 10.912, 8.353], [2.587, 13.084, 4.6], [12.519, 3.481, 0.622], [13.422, 0.851, 6.761], [6.645, 8.342, 12.806], [5.136, 1.715, 3.66], [3.44, 7.929, 1.513], [6.769, 8.279, 3.33], [1.262, 10.206, 3.957], [13.151, 7.174, 0.358], [2.519, 4.628, 0.06], [3.815, 1.775, 7.376], [5.404, 4.899, 4.767], [2.357, 1.05, 1.079], [0.638, 4.245, 7.84], [12.778, 13.309, 2.545], [3.534, 12.89, 11.503], [10.324, 8.847, 11.432], [4.662, 9.752, 9.422]], "Si": [[2.86, 12.478, 0.2], [10.88, 12.028, 2.71], [0.353, 5.136, 13.063], [3.364, 1.698, 5.143], [2.597, 5.035, 11.288], [5.625, 7.157, 5.031], [0.339, 2.985, 5.985], [8.019, 6.385, 7.234], [8.293, 3.235, 8.282], [10.606, 10.945, 10.583], [0.219, 11.239, 2.19], [3.72, 0.191, 2.699], [2.984, 8.278, 9.922], [2.98, 11.131, 10.131]]}}, "structure_relaxed_by_dft": {"cubic_cell_side_angstrom": 13.469, "positions_angstrom": {"Ge": [[3.932, 9.482, 3.53], [10.54, 3.324, 12.768], [8.015, 0.095, 3.304], [5.743, 7.524, 1.416], [7.591, 4.02, 4.508], [1.377, 0.541, 8.645], [11.632, 13.32, 12.343], [9.692, 0.729, 9.568]], "S": [[3.695, 7.864, 5.296], [0.512, 5.2, 10.968], [3.424, 3.285, 10.134], [12.472, 12.032, 10.495], [1.654, 7.518, 8.318], [1.251, 10.951, 0.454], [6.699, 7.891, 6.916], [3.907, 6.577, 10.904], [10.204, 3.566, 8.201], [7.668, 1.902, 9.907], [1.706, 9.476, 11.165], [6.824, 4.825, 8.316], [9.502, 6.895, 8.688]], "Sb": [[9.088, 9.365, 0.527], [12.887, 8.311, 9.134], [3.176, 4.182, 7.837], [9.566, 6.63, 1.574], [12.256, 10.519, 7.338], [7.151, 4.8, 12.419], [11.011, 8.718, 5.446], [9.034, 2.633, 2.735], [11.539, 6.548, 7.299], [8.141, 2.262, 0.015], [9.883, 5.854, 12.296], [10.527, 1.586, 6.572], [0.035, 7.735, 4.515], [12.262, 6.101, 2.489]], "Se": [[6.229, 5.195, 1.338], [11.454, 1.988, 10.925], [11.695, 10.233, 2.204], [4.843, 11.943, 1.336], [7.79, 2.065, 6.225], [9.86, 12.5, 4.808], [9.476, 12.99, 1.345], [9.19, 12.609, 11.488], [11.792, 3.182, 4.842], [2.068, 11.719, 8.166], [1.866, 3.206, 4.363], [9.064, 5.687, 5.322], [9.89, 10.563, 8.452], [3.007, 12.933, 4.527], [12.657, 3.197, 0.546], [0.081, 0.493, 6.514], [6.756, 8.597, 13.009], [5.043, 1.984, 3.337], [3.477, 7.996, 1.554], [6.79, 8.383, 3.451], [1.281, 10.049, 4.053], [13.437, 6.967, 0.38], [2.653, 4.345, 13.458], [3.898, 1.723, 7.184], [5.403, 4.986, 4.818], [2.386, 0.924, 1.022], [0.563, 3.919, 7.807], [13.058, 13.357, 2.852], [3.291, 12.769, 11.449], [10.619, 9.168, 11.876], [4.595, 9.59, 9.453]], "Si": [[2.861, 12.347, 0.189], [11.001, 12.339, 2.866], [0.454, 4.893, 13.098], [3.421, 1.667, 4.946], [2.616, 4.892, 11.257], [5.674, 7.253, 5.136], [0.248, 2.694, 5.924], [8.049, 6.29, 7.292], [8.139, 3.161, 8.286], [10.592, 11.048, 10.551], [0.257, 11.236, 2.338], [3.909, 0.16, 2.542], [2.875, 8.164, 9.933], [2.885, 10.941, 10.139]]}}, "run_times": ["a learned potential's quench at 0.5 K/ps in LAMMPS, 4 melts to a run, 4 runs (400 to 401 atoms): 4,501 to 5,029 s each on 4 vCPUs (Intel Xeon).", "a learned potential's quench of 6 small cells in LAMMPS (82 atoms): 260 s on 4 vCPUs (AMD EPYC).", "r²SCAN-D3 relaxation, 6 runs (80 to 82 atoms): 63 to 196 s each on 16 vCPUs (AMD EPYC, Intel Xeon).", "r²SCAN-D3 single point, 6 runs (80 to 82 atoms): 12 to 20 s each on 16 vCPUs (AMD EPYC, Intel Xeon).", "HSE06 single point, 6 runs (80 to 82 atoms): 34 to 76 s each on 16 vCPUs (AMD EPYC, Intel Xeon)."]}